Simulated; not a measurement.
{"property": "segregation of a dopant, solute or vacancy to a planar fault", "host": "AlAs", "host_structure": "zinc-blende", "fault": "antiphase boundary on (1 1 0)", "guest": "a vacancy of As, at a charge of +1", "series": ["Guests on sites of As at the antiphase boundary on (1 1 0) in zinc-blende AlAs"], "definition": "A segregation energy is that of the cell with the guest at a site, less that with it at the reference, 9.1 Å from the fault's middle. A negative one means that the fault binds the guest. The two elements change places across the boundary, so that as built like atoms bond, as many of each. As the clean fault relaxed, its two sides moved 0.4 Å sideways from the ideal structure's. The cell has a uniform background of opposite charge, and no free carriers. The record is for this charge alone, which needn't be the stable one.", "method": "r²SCAN, with plane waves and PAW, in a fixed periodic cell of 216 sites, in which the faults lie 18 Å apart and the guest 11.4 Å from its images. The learned potential PET-MAD, which knows no charge, relaxed 15 starts, with the guest or its neighbours pushed off each site. r²SCAN relaxed every atom, from each ideal site, shaken and without symmetry. The plane waves faded out smoothly about a cutoff of 390 eV, with Gaussian smearing of 0.01 eV, and energies are taken to zero width. The k-mesh was 2×2×1, shifted off Γ. The DFT code's search for lower electronic states ran on each final structure, and included magnetic ones. HSE06 and PBEsol repeated the main sites as single points on r²SCAN's structures, at 300 and 300 eV. The structures were scaled by 0.999 for PBEsol, which brings the pure host to that functional's own volume. There is no spin–orbit coupling, and no vibration or temperature. Neighbours are listed out to 3.00 Å, or to 1.22 times the nearest one's distance if that is more.", "known_errors": "No segregation energy has been checked against a measurement. Wider or longer cells moved ten guests' energies by 0.003 eV (3%) on average, and at most by 0.019. A search with about three times the starts, and harder shakes, changed one of 32 cases drawn at random by over 0.01 eV: an interstitial H, by 0.08. None of those guests had a lone pair.", "doubts": ["Some of these results are doubtful; see the notes after them."], "segregation_energy_on_the_site_nearest_the_fault's_middle_eV": {"r2SCAN": -1.311, "HSE06": -1.295, "PBEsol": -1.156}, "agreement": "The methods agree on the sign. They span 0.155, or 12% of their mean size.", "sites": [{"height_ang": -1.08, "segregation_energy_eV": {"r2SCAN": -1.311, "HSE06": -1.295, "PBEsol": -1.156}, "r2SCAN": {"without_the_guest": {"neighbours_ang": "1 As at 2.462, 2 Al at 2.484, 1 Al at 2.492"}, "neighbours_ang": "1 As at 1.890, 1 Al at 2.535, 1 Al at 2.568, 1 Al at 2.986", "gap_on_a_mesh_that_misses_the_band_edges_eV": 0.76}}, {"height_ang": -3.09, "segregation_energy_eV": {"r2SCAN": -0.364, "HSE06": -0.35, "PBEsol": -0.403}, "r2SCAN": {"without_the_guest": {"neighbours_ang": "1 Al at 2.444, 2 Al at 2.451, 1 Al at 2.462"}, "neighbours_ang": "1 Al at 2.042, 1 Al at 2.247, 1 Al at 2.435, 1 Al at 2.445", "gap_on_a_mesh_that_misses_the_band_edges_eV": 0.72}}, {"height_ang": -5.05, "segregation_energy_eV": {"r2SCAN": -0.015}, "r2SCAN": {"without_the_guest": {"neighbours_ang": "2 Al at 2.458, 2 Al at 2.470"}, "neighbours_ang": "2 Al at 2.354, 1 Al at 2.384, 1 Al at 2.499", "gap_on_a_mesh_that_misses_the_band_edges_eV": 0.84}}, {"height_ang": -7.09, "segregation_energy_eV": {"r2SCAN": -0.08}, "r2SCAN": {"without_the_guest": {"neighbours_ang": "2 Al at 2.454, 2 Al at 2.458"}, "neighbours_ang": "1 Al at 2.287, 1 Al at 2.295, 2 Al at 2.458", "gap_on_a_mesh_that_misses_the_band_edges_eV": 0.96}}, {"height_ang": 9.09, "role": "the reference", "stands_at_eV": 0.0, "r2SCAN": {"without_the_guest": {"neighbours_ang": "2 Al at 2.460, 2 Al at 2.465"}, "neighbours_ang": "1 Al at 2.390, 1 Al at 2.395, 2 Al at 2.415", "gap_on_a_mesh_that_misses_the_band_edges_eV": 1.06}}], "clean_fault_r2SCAN": {"energy_mJ_per_m2": 978, "expansion_along_the_normal_ang": 0.1, "volume_for_each_site_ang3": 23.02}, "perfect_crystal_r2SCAN": {"space_group": "F-43m (216)", "unstrained_cell_to_which_the_indices_refer": {"a_ang": 5.679, "b_ang": 5.679, "c_ang": 5.679, "alpha": 90.0, "beta": 90.0, "gamma": 90.0}, "bulk_modulus_at_fixed_shape_and_sites_GPa": 76, "unstrained_gap_eV": 1.81}, "structures_r2SCAN": {"about": "The atoms are those nearest the guest, in Å from it, with z along the fault's normal.", "cell_ang": [[0.0, 11.358, 0.0], [-12.047, 0.0, 0.0], [0.0, 0.0, 36.341]], "at_a_height_of_-1.08_ang": ["As -0.010 0.721 1.747", "Al -2.065 -1.448 0.245", "Al 2.092 -1.471 0.231", "Al 0.001 1.799 -2.383", "Al 1.846 2.451 2.015", "Al -1.856 2.455 2.020", "As -1.970 -2.637 -1.927", "As 1.977 -2.645 -1.938", "As -4.010 0.038 0.032", "As 4.017 0.038 0.029", "Al -0.004 -0.327 4.018", "As 0.002 0.069 -4.034", "As -2.044 2.976 -1.997", "As 2.046 2.976 -1.998", "Al -1.982 -3.073 2.192", "Al 1.982 -3.076 2.193", "Al 0.000 -4.103 -1.924"], "at_the_reference": ["Al 1.960 1.368 0.000", "Al -1.964 1.371 0.000", "Al 0.001 -1.381 -1.979", "Al 0.001 -1.383 1.981", "As 1.979 2.800 -1.985", "As 1.979 2.800 1.985", "As -1.979 2.801 -1.986", "As -1.979 2.801 1.985", "As -1.996 -2.805 -1.969", "As -1.996 -2.805 1.969", "As 1.997 -2.805 -1.969", "As 1.997 -2.806 1.969", "As 3.995 -0.017 0.000", "As -3.996 -0.017 0.000", "As 0.000 0.014 -3.997", "As 0.000 0.014 3.997"]}, "notes_on_the_results": {"doubts": ["The two farthest sites differ by 0.080 eV, or 6% of the largest energy near the fault, so the reference is that uncertain."]}, "run_times": ["r²SCAN relaxation of the perfect crystal, in the DFT code (2 atoms): 7 s on 8 vCPUs (AMD EPYC).", "a search of a boundary's structures on the learned potential PET-MAD (36 atoms): 32 s on 16 vCPUs (AMD EPYC).", "r²SCAN relaxation of a fault, with single points of it and of the perfect crystal, in the DFT code (36 atoms): 266 s on 16 vCPUs (AMD EPYC).", "a search of a guest's sites and forms on the learned potential PET-MAD (216 atoms): 56 s on 16 vCPUs (AMD EPYC).", "r²SCAN runs of the wide cell without a guest, in the DFT code, 2 runs (216 atoms): 47 to 139 s each on 16 vCPUs (AMD EPYC, AMD EPYC 9755).", "r²SCAN relaxation and single point of a guest at one site, in the DFT code, 5 runs (215 atoms): 626 to 1,538 s each on 16 vCPUs (AMD EPYC, Intel Xeon).", "HSE06 single points on r²SCAN's structures, in the DFT code (215 atoms): 63 s on one H100.", "PBEsol search for the perfect crystal's volume, in the DFT code (2 atoms): 4 s on 8 vCPUs (AMD EPYC).", "PBEsol single points on r²SCAN's structures, in the DFT code, 3 runs (215 atoms): 243 to 306 s each on 16 vCPUs (Intel Xeon, Intel Xeon 6975P-C)."]}